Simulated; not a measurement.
{"series": "Al clusters on Cu(111)", "what_changes": "the number of atoms", "about": "These values are gathered from the members' own records, and the series may have further members that aren't given here. A pair of members is compared in the methods that have both. The methods disagree on it if two put it in opposite orders, each by more than any stated margin, and it's otherwise too close to tell if one is within that margin. Signs are counted likewise. A percentage is null where the mean size is within the margin. Agreement between methods doesn't show that they're right.", "quantities": [{"quantity": "binding of the last atom, against a lone adatom, in eV", "methods_and_checks": ["Slab DFT in our DFT code, on the lowest flat and heaped clusters that a search with learned potentials and DFT found. Each semilocal method relaxed those, and any hybrid's or VASP's values are single points. A positive binding is a gain. One that breaks or much stretches a bond of the slab counts as reacted, and is used only where no other was found, or where most clusters react. A cluster is heaped if an atom sits on top of others, or stands over 1.2 Å above one and clearly further from the slab, so an upright one counts. Any other is called flat, and can be tilted, puckered or even three-dimensional. Either may be a saddle. This method missed our own marks against measurements. In r²SCAN+rVV10, dimers' binding on metals had a median error of 47% (0.09 eV; always guessing the measured median gives 34%), too strong in 6 of 14, with the right sign in 10 of 11 changes over 0.1 eV. Lone atoms' binding, nearly all on metals, had a median error of 26% (0.53 eV; always guessing the measured median gives 15%), too strong in 21 of 26, with the right sign in 48 of 62 changes over 0.1 eV. Whether the flat cluster of six is the lower gave the observed wetting in 50 of 59 pairs, and wrongly said 'wets' in 9 and 'does not wet' in 0, while guessing that metals alone are wetted gets 50. No nitride, silica or passivated face was among these. The search can miss a form's lowest cluster, and the slab, its mesh or a sheet's cell can be too small. A search of twice the effort from another seed, on 25 random pairs whose surface mostly stays intact, ended over 0.1 eV lower for 8 of 129 structures and as much higher for 1 (by at most 1.2 eV, or 11% of that one's binding against free atoms). It found 6 forms that the first hadn't, and missed 3. With a denser mesh (and a metal one layer thicker) or a wider sheet, the binding per atom of 12 clusters of four against free atoms moved by at most 0.09 eV (2%). Heaped less flat moved by at most 0.11 eV (10% of its mean size), but for one case whose new search missed the lowest heap, by 2.0 eV."], "members": [{"member": "2 atoms", "r²SCAN+rVV10": 0.32, "RPBE": 0.33, "PBEsol": 0.31}, {"member": "3 atoms", "r²SCAN+rVV10": 0.51, "RPBE": 0.48, "PBEsol": 0.49}, {"member": "4 atoms", "note": "Its own record lists doubts.", "r²SCAN+rVV10": 0.53, "RPBE": 0.55, "PBEsol": 0.53}, {"member": "5 atoms", "note": "Its own record lists doubts.", "r²SCAN+rVV10": 0.91, "RPBE": 0.82, "PBEsol": 0.86}, {"member": "6 atoms", "note": "Its own record lists doubts.", "r²SCAN+rVV10": 0.82, "RPBE": 0.77, "PBEsol": 0.78}], "agreement": {"margin": 0.05, "all methods": {"on_each_member's_sign": {"agree": 5, "disagree": 0}, "on_each_pair's_order": {"agree": 8, "disagree": 0, "too_close_to_tell": 2}}, "RPBE against r²SCAN+rVV10": {"on_each_member's_sign": {"agree": 5, "disagree": 0}, "on_each_pair's_order": {"agree": 8, "disagree": 0, "too_close_to_tell": 2}, "mean_difference": -0.028, "mean_absolute_difference_as_percent_of_the_mean_size": 6.5, "mean_absolute_difference_in_changes_between_members_as_percent_of_their_mean_size": 18.8}, "PBEsol against r²SCAN+rVV10": {"on_each_member's_sign": {"agree": 5, "disagree": 0}, "on_each_pair's_order": {"agree": 9, "disagree": 0, "too_close_to_tell": 1}, "mean_difference": -0.024, "mean_absolute_difference_as_percent_of_the_mean_size": 3.9, "mean_absolute_difference_in_changes_between_members_as_percent_of_their_mean_size": 8.7}}}, {"quantity": "energy per atom over the bulk metal, in eV", "methods_and_checks": ["Slab DFT in our DFT code, on the lowest flat and heaped clusters that a search with learned potentials and DFT found. Each semilocal method relaxed those, and any hybrid's or VASP's values are single points. A positive binding is a gain. One that breaks or much stretches a bond of the slab counts as reacted, and is used only where no other was found, or where most clusters react. A cluster is heaped if an atom sits on top of others, or stands over 1.2 Å above one and clearly further from the slab, so an upright one counts. Any other is called flat, and can be tilted, puckered or even three-dimensional. Either may be a saddle. This method missed our own marks against measurements. In r²SCAN+rVV10, dimers' binding on metals had a median error of 47% (0.09 eV; always guessing the measured median gives 34%), too strong in 6 of 14, with the right sign in 10 of 11 changes over 0.1 eV. Lone atoms' binding, nearly all on metals, had a median error of 26% (0.53 eV; always guessing the measured median gives 15%), too strong in 21 of 26, with the right sign in 48 of 62 changes over 0.1 eV. Whether the flat cluster of six is the lower gave the observed wetting in 50 of 59 pairs, and wrongly said 'wets' in 9 and 'does not wet' in 0, while guessing that metals alone are wetted gets 50. No nitride, silica or passivated face was among these. The search can miss a form's lowest cluster, and the slab, its mesh or a sheet's cell can be too small. A search of twice the effort from another seed, on 25 random pairs whose surface mostly stays intact, ended over 0.1 eV lower for 8 of 129 structures and as much higher for 1 (by at most 1.2 eV, or 11% of that one's binding against free atoms). It found 6 forms that the first hadn't, and missed 3. With a denser mesh (and a metal one layer thicker) or a wider sheet, the binding per atom of 12 clusters of four against free atoms moved by at most 0.09 eV (2%). Heaped less flat moved by at most 0.11 eV (10% of its mean size), but for one case whose new search missed the lowest heap, by 2.0 eV."], "members": [{"member": "2 atoms", "r²SCAN+rVV10": 0.25, "RPBE": 0.36, "PBEsol": 0.27}, {"member": "3 atoms", "r²SCAN+rVV10": 0.13, "RPBE": 0.25, "PBEsol": 0.16}, {"member": "4 atoms", "note": "Its own record lists doubts.", "r²SCAN+rVV10": 0.07, "RPBE": 0.18, "PBEsol": 0.09}, {"member": "5 atoms", "note": "Its own record lists doubts.", "r²SCAN+rVV10": -0.04, "RPBE": 0.09, "PBEsol": -0.01}, {"member": "6 atoms", "note": "Its own record lists doubts.", "r²SCAN+rVV10": -0.1, "RPBE": 0.03, "PBEsol": -0.07}], "agreement": {"margin": 0.04, "all methods": {"on_each_member's_sign": {"agree": 3, "disagree": 0, "too_close_to_tell": 2}, "on_each_pair's_order": {"agree": 10, "disagree": 0}}, "RPBE against r²SCAN+rVV10": {"on_each_member's_sign": {"agree": 3, "disagree": 0, "too_close_to_tell": 2}, "on_each_pair's_order": {"agree": 10, "disagree": 0}, "mean_difference": 0.12, "mean_absolute_difference_as_percent_of_the_mean_size": 101.7, "mean_absolute_difference_in_changes_between_members_as_percent_of_their_mean_size": 6.9}, "PBEsol against r²SCAN+rVV10": {"on_each_member's_sign": {"agree": 4, "disagree": 0, "too_close_to_tell": 1}, "on_each_pair's_order": {"agree": 10, "disagree": 0}, "mean_difference": 0.026, "mean_absolute_difference_as_percent_of_the_mean_size": 22.0, "mean_absolute_difference_in_changes_between_members_as_percent_of_their_mean_size": 3.4}}}, {"quantity": "heaped less flat, for the whole cluster (positive if flat is lower), in eV", "methods_and_checks": ["Slab DFT in our DFT code, on the lowest flat and heaped clusters that a search with learned potentials and DFT found. Each semilocal method relaxed those, and any hybrid's or VASP's values are single points. A positive binding is a gain. One that breaks or much stretches a bond of the slab counts as reacted, and is used only where no other was found, or where most clusters react. A cluster is heaped if an atom sits on top of others, or stands over 1.2 Å above one and clearly further from the slab, so an upright one counts. Any other is called flat, and can be tilted, puckered or even three-dimensional. Either may be a saddle. This method missed our own marks against measurements. In r²SCAN+rVV10, dimers' binding on metals had a median error of 47% (0.09 eV; always guessing the measured median gives 34%), too strong in 6 of 14, with the right sign in 10 of 11 changes over 0.1 eV. Lone atoms' binding, nearly all on metals, had a median error of 26% (0.53 eV; always guessing the measured median gives 15%), too strong in 21 of 26, with the right sign in 48 of 62 changes over 0.1 eV. Whether the flat cluster of six is the lower gave the observed wetting in 50 of 59 pairs, and wrongly said 'wets' in 9 and 'does not wet' in 0, while guessing that metals alone are wetted gets 50. No nitride, silica or passivated face was among these. The search can miss a form's lowest cluster, and the slab, its mesh or a sheet's cell can be too small. A search of twice the effort from another seed, on 25 random pairs whose surface mostly stays intact, ended over 0.1 eV lower for 8 of 129 structures and as much higher for 1 (by at most 1.2 eV, or 11% of that one's binding against free atoms). It found 6 forms that the first hadn't, and missed 3. With a denser mesh (and a metal one layer thicker) or a wider sheet, the binding per atom of 12 clusters of four against free atoms moved by at most 0.09 eV (2%). Heaped less flat moved by at most 0.11 eV (10% of its mean size), but for one case whose new search missed the lowest heap, by 2.0 eV."], "members": [{"member": "4 atoms", "note": "Its own record lists doubts.", "r²SCAN+rVV10": 0.71, "RPBE": 0.5, "PBEsol": 0.72}, {"member": "5 atoms", "note": "Its own record lists doubts.", "r²SCAN+rVV10": 0.65, "RPBE": 0.5, "PBEsol": 0.62}, {"member": "6 atoms", "note": "Its own record lists doubts.", "r²SCAN+rVV10": 1.12, "RPBE": 0.91}], "agreement": {"margin": 0.05, "all methods": {"on_each_member's_sign": {"agree": 3, "disagree": 0}, "on_each_pair's_order": {"agree": 2, "disagree": 0, "too_close_to_tell": 1}}, "RPBE against r²SCAN+rVV10": {"on_each_member's_sign": {"agree": 3, "disagree": 0}, "on_each_pair's_order": {"agree": 2, "disagree": 0, "too_close_to_tell": 1}, "mean_difference": -0.19, "mean_absolute_difference_as_percent_of_the_mean_size": 23.0, "mean_absolute_difference_in_changes_between_members_as_percent_of_their_mean_size": 12.8}, "PBEsol against r²SCAN+rVV10": {"on_each_member's_sign": {"agree": 2, "disagree": 0}, "on_each_pair's_order": {"agree": 1, "disagree": 0}, "mean_difference": -0.01, "mean_absolute_difference_as_percent_of_the_mean_size": 2.9, "mean_absolute_difference_in_changes_between_members_as_percent_of_their_mean_size": 66.7}}}]}